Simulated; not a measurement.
{"material": "Pnma Ca₃SiO(110) on I4₁/amd HfSiO₄(100)", "family": "junctions of semiconductors and insulators", "design": {"substrate": "HfSiO4", "film": "Ca3SiO", "fit": 1}, "method": "One abrupt interface between two stoichiometric slabs in vacuum, at 0 K, with the film strained to the substrate. Indices are on the axes of each space group's standard setting. Each crystal was relaxed beforehand in r²SCAN+rVV10 in VASP. The learned potential PET-MAD ranked its faces and endings, and with D3 chose the arrangement, and but for magnetic metals and some other magnets set the film's thinning and inner displacements and each slab's far face, which DFT holds as they are. r²SCAN+rVV10 in our DFT code (PAW, 480 eV, dipole correction) relaxed up to 6 Å on each side of the interface, and the same atoms of each slab alone, for up to three pairs of endings. The values are those of the pair with the highest work of separation less the cost of its two cuts, which is the potential's less what the bare slabs gain in DFT. Band edges are those of the unstrained bulk crystals in HSE06, plus any spin–orbit shift from r²SCAN in VASP, lined up by the atoms' potentials in each slab's middle, and followed to the interface along any field there.", "check_against_measurements": {"summary": "The valence offsets were compared with published measurements on 103 pairs, whatever face was measured, and the conduction offsets on 40, many of them derived from measured gaps. They were 0.91 and 0.93 eV off (root mean square). Half of the valence offsets were within 0.38 eV, but 19 missed by over 1 eV, and the worst by 3.9 eV. Sorted afterwards, those with a face that is said to be made neutral by a partly filled plane, or with a warning of a field, did no better than predicting no change, and those with a gap of over 6 eV were about 1.2 eV off. The work and the dipole are unchecked. About a fifth of the library was added after this comparison: most of its magnets, ordered alloys and semimetals, every crystal of over 24 atoms, and those with Pr, Nd or a noble gas.", "properties": {"valence offset": {"bar": "missed, with a mean error in a change of 0.92 eV, against a bar of 0.35 and 1.76 for predicting no change", "least_change_taken_as_resolved": "0.95 eV"}, "conduction offset": {"bar": "missed, with a mean error in a change of 0.70 eV, against a bar of 0.35 and 1.42 for predicting no change", "least_change_taken_as_resolved": "0.95 eV"}}}, "warnings": ["Nothing tests how far the two crystals would react in time, or whether this interface could be grown. Other faces, endings or oxygen contents can give very different values."], "caution": "Some of these results are doubtful; see the notes after them.", "substrate": {"formula": "HfSiO4", "space_group": "I4_1/amd", "lattice_lengths_A": [6.557, 6.557, 5.963], "face": "(100)", "cells_in_the_ending": 1, "outer_planes_before_relaxing": "O₂, Hf₂Si₂O₄ at 1.2 Å, O₂ at 2.4 Å", "on_the_relaxed_bare_face": "each element's outermost atom lies at a depth of 0.0 Å for O, 1.1 Å for Si and 1.2 Å for Hf", "hse06_gap_eV": 7.29, "r2scan_rvv10_gap_without_spin_orbit_coupling_eV": 6.06, "spin_orbit_coupling_included": true, "bare_ionisation_energy_eV": 9.15, "bare_electron_affinity_eV": 1.86}, "film": {"formula": "Ca3SiO", "space_group": "Pnma", "lattice_lengths_A": [6.632, 9.374, 6.652], "face": "(110)", "cells_in_the_ending": 1, "outer_planes_before_relaxing": "Ca₃Si, O₂ at 1.4 Å, Ca₆Si₂ at 2.7 Å (the cut goes through a plane of Ca₆Si₂, and leaves it partly filled, with Ca₃Si)", "on_the_relaxed_bare_face": "each element's outermost atom lies at a depth of 0.0 Å for Ca, 0.1 Å for Si and 1.3 Å for O", "note": "The lattice lengths are the unstrained crystal's, and the bare levels the strained film's.", "hse06_gap_eV": 0.55, "r2scan_rvv10_gap_without_spin_orbit_coupling_eV": 0.27, "spin_orbit_coupling_included": false, "bare_ionisation_energy_eV": 2.7, "bare_electron_affinity_eV": 2.14}, "fit": "1 cell of Ca₃SiO(110) on 2 of HfSiO₄(100), with [001] along [010], in 78.2 Å² and 234 atoms; the film is strained by +3.9% and −1.4% in the plane and −0.4% along its normal", "values": {"valence_offset_eV": 5.44, "conduction_offset_eV": -1.29, "work_of_separation_J_per_m2": 1.23, "shortest_distance_across_A": 2.32, "interface_dipole_eV": -1.02, "alignment": "straddling (type I), with the lower conduction edge in Ca₃SiO and the higher valence edge in Ca₃SiO"}, "standard_errors": {}, "definitions": {"valence_offset_eV": "The film's valence edge less the substrate's.", "conduction_offset_eV": "The film's conduction edge less the substrate's.", "work_of_separation_J_per_m2": "The energy to part the interface into two relaxed slabs, with the film still strained.", "shortest_distance_across_A": "The shortest distance between an atom of the substrate and one of the film.", "interface_dipole_eV": "How far joining raises the film's levels against the substrate's, from where a common vacuum level puts them."}, "search": ["the learned potential PET-MAD, with D3's dispersion, relaxed 30 placings of 3 pairs of endings, and has a work of separation of 1.44 J/m² for this one", "HfSiO₄ ends, before relaxing and in one cell of its face, in O₂, Hf₂Si₂O₄ at 1.2 Å, O₂ at 2.4 Å", "Ca₃SiO ends, before relaxing and in one cell of its face, in Ca₃Si, O₂ at 1.4 Å, Ca₆Si₂ at 2.7 Å (the cut goes through a plane of Ca₆Si₂, and leaves it partly filled, with Ca₃Si)"], "other_endings": ["in the same DFT with Ca₃SiO ending in Ca₃Si, O₂ at 1.4 Å, Ca₆Si₂ at 2.8 Å (the cut goes through a plane of Ca₆Si₂, and leaves it partly filled, with Ca₃Si), which ranks 0.09 J/m² behind: valence offset +5.72 eV, conduction offset −1.01 eV, dipole −0.85 eV and work of separation 1.06 J/m², with a bare ionisation energy of 2.58 eV for Ca₃SiO and Ca–O nearest across (its joined cell's furthest atom, of Ca, moved 0.96 Å)", "in the same DFT with Ca₃SiO ending in Ca₃Si, O₂ at 1.5 Å, Ca₆Si₂ at 2.8 Å (the cut goes through a plane of Ca₆Si₂, and leaves it partly filled, with Ca₃Si), which ranks 0.11 J/m² behind: valence offset +5.67 eV, conduction offset −1.07 eV, dipole −0.90 eV and work of separation 1.07 J/m², with a bare ionisation energy of 2.58 eV for Ca₃SiO and Ca–O nearest across (its joined cell's furthest atom, of Ca, moved 1.06 Å)"], "bonding": "shortest distance across 2.32 Å (Ca–O, the film's atom first); contacts within 1.17 times their covalent radii and 0.7 Å of both atoms' shortest: Ca–O 7.7 per nm² at 2.32–2.45 Å, Si–Hf 1.3 per nm² at 2.66 Å", "structure": {"cell_A": [[0.0, 6.557, 0.0], [-11.925, 0.0, 0.0], [0.0, 0.0, 57.6]], "symbols": "O O Hf Hf Si Si O O O O O O O O Hf Hf Si Si O O O O O O O O Hf Hf Si Si O O O O O O O O Hf Hf Si Si O O O O O O O O Hf Hf Si Si O O O O O O O O Hf Hf Si Si O O O O O O O O Hf Hf Si Si O O O O O O O O Hf Hf Si Si O O O O O O O O Hf Hf Si Si O O O O O O O O Hf Hf Si Si O O O O O O O O Hf Hf Si Si O O O O O O O O Hf Hf Si Si O O O O O O Si Ca Ca Ca O O Ca Ca Si Ca Ca Si Ca Ca O O Ca Ca Si Ca Ca Si Ca Ca O O Ca Ca Si Ca Ca Si Ca Ca O O Ca Ca Si Ca Ca Si Ca Ca O O Ca Ca Si Ca Ca Si Ca Ca O O Ca Ca Si Ca Ca Si Ca Ca O O Ca Ca Si Ca Ca Si Ca Ca O O Ca Ca Si Ca Ca Si Ca Ca O O Ca Ca Ca Si", "substrate_atoms": 144, "positions_from_the_learned_potential_A": [[-1.24, 3.28, 6.55], [-0.25, 0.0, 6.55], [-4.54, 6.56, 7.78], [-2.91, 3.28, 7.78], [-6.0, 3.28, 7.6], [-1.46, 6.55, 7.6], [-4.85, 2.09, 7.6], [-2.6, 1.18, 7.6], [-4.85, 4.46, 7.6], [-2.6, 5.37, 7.6], [-0.48, 6.56, 8.95], [-1.02, 3.28, 8.95], [-4.08, 6.56, 9.8], [-3.38, 3.28, 9.8], [-1.47, 3.28, 11.0], [-5.98, 6.56, 11.0], [-2.99, 6.56, 11.01], [-4.46, 3.28, 11.01], [-1.92, 5.34, 11.02], [-5.53, 4.49, 11.02], [-1.92, 1.21, 11.02], [-5.54, 2.06, 11.02], [-3.4, 3.28, 12.23], [-4.06, 6.56, 12.23], [-1.08, 3.28, 13.08], [-0.41, 6.56, 13.08], [-4.47, 6.56, 14.29], [-2.98, 3.28, 14.29], [-5.96, 3.28, 14.29], [-1.49, 6.56, 14.29], [-4.89, 2.07, 14.29], [-2.57, 1.21, 14.29], [-4.89, 4.49, 14.29], [-2.57, 5.34, 14.29], [-0.41, 0.0, 15.51], [-1.08, 3.28, 15.51], [-4.06, 6.56, 16.36], [-3.4, 3.28, 16.36], [-1.49, 3.28, 17.57], [-5.96, 6.56, 17.57], [-2.98, 6.56, 17.57], [-4.47, 3.28, 17.57], [-1.9, 5.34, 17.57], [-5.55, 4.49, 17.57], [-1.9, 1.21, 17.57], [-5.55, 2.07, 17.57], [-3.4, 3.28, 18.78], [-4.06, 6.56, 18.78], [-1.08, 3.28, 19.64], [-0.41, 6.56, 19.64], [-4.48, 0.0, 20.85], [-3.0, 3.28, 20.79], [-5.95, 3.28, 20.82], [-1.5, 6.56, 20.81], [-4.88, 2.07, 20.85], [-2.55, 1.22, 20.86], [-4.89, 4.49, 20.87], [-2.55, 5.34, 20.87], [-0.42, 0.01, 22.05], [-1.03, 3.29, 22.08], [-3.99, 0.03, 22.93], [-3.39, 3.23, 22.93], [-1.53, 3.29, 24.03], [-5.94, 6.55, 24.31], [-2.96, 0.01, 24.17], [-4.42, 3.26, 24.2], [-1.81, 5.38, 24.19], [-5.54, 4.46, 24.19], [-1.84, 1.21, 24.24], [-5.54, 2.08, 24.28], [-3.26, 3.39, 25.34], [-4.02, 6.51, 25.37], [-7.2, 3.28, 6.55], [-6.21, 0.0, 6.55], [-10.51, 6.56, 7.78], [-8.87, 3.28, 7.78], [-0.04, 3.28, 7.6], [-7.42, 6.55, 7.6], [-10.82, 2.09, 7.6], [-8.56, 1.18, 7.6], [-10.82, 4.46, 7.6], [-8.56, 5.37, 7.6], [-6.44, 6.56, 8.95], [-6.98, 3.28, 8.95], [-10.04, 6.56, 9.8], [-9.34, 3.28, 9.8], [-7.43, 3.28, 11.0], [-0.02, 6.56, 11.0], [-8.95, 6.56, 11.01], [-10.43, 3.28, 11.01], [-7.88, 5.34, 11.02], [-11.5, 4.49, 11.02], [-7.88, 1.21, 11.02], [-11.5, 2.06, 11.02], [-9.36, 3.28, 12.23], [-10.02, 6.56, 12.23], [-7.04, 3.28, 13.08], [-6.38, 6.56, 13.08], [-10.43, 6.56, 14.29], [-8.94, 3.28, 14.29], [-11.92, 3.28, 14.29], [-7.45, 6.56, 14.29], [-10.85, 2.07, 14.29], [-8.53, 1.21, 14.29], [-10.85, 4.49, 14.29], [-8.53, 5.34, 14.29], [-6.38, 0.0, 15.51], [-7.04, 3.28, 15.51], [-10.02, 6.56, 16.36], [-9.36, 3.28, 16.36], [-7.45, 3.28, 17.57], [-11.92, 6.56, 17.57], [-8.94, 6.56, 17.57], [-10.43, 3.28, 17.57], [-7.87, 5.34, 17.57], [-11.51, 4.49, 17.57], [-7.87, 1.21, 17.57], [-11.51, 2.07, 17.57], [-9.36, 3.28, 18.78], [-10.02, 6.56, 18.78], [-7.04, 3.28, 19.64], [-6.38, 6.56, 19.64], [-10.4, 0.0, 20.78], [-8.95, 3.28, 20.8], [-11.91, 3.28, 20.82], [-7.42, 0.0, 20.88], [-10.85, 2.07, 20.85], [-8.51, 1.21, 20.88], [-10.85, 4.5, 20.86], [-8.51, 5.34, 20.88], [-6.36, 0.01, 22.12], [-7.02, 3.26, 22.06], [-10.03, 0.03, 22.9], [-9.4, 3.27, 22.95], [-7.42, 3.29, 24.01], [-11.88, 0.01, 24.0], [-8.94, 0.0, 24.11], [-10.39, 3.27, 24.22], [-7.91, 5.32, 24.05], [-11.5, 4.48, 24.32], [-7.89, 1.24, 24.17], [-11.52, 2.08, 24.3], [-9.29, 3.24, 25.43], [-10.06, 6.55, 25.32], [-6.67, 6.48, 50.97], [-6.65, 2.92, 50.95], [-3.96, 5.37, 51.05], [-9.39, 0.92, 50.78], [-8.62, 2.94, 49.76], [-2.82, 6.44, 49.61], [-7.6, 4.94, 48.64], [-1.59, 1.46, 48.65], [-4.68, 3.37, 48.44], [-10.53, 3.45, 48.53], [-4.76, 0.34, 48.51], [-10.68, 6.55, 48.28], [-1.99, 4.9, 48.28], [-7.79, 1.65, 48.11], [-6.69, 6.51, 47.03], [-0.7, 3.24, 47.19], [-5.53, 4.87, 45.9], [-11.45, 1.69, 45.81], [-2.72, 6.52, 45.71], [-8.65, 6.26, 45.71], [-2.68, 2.99, 45.77], [-8.67, 3.21, 45.67], [-11.82, 4.97, 45.76], [-5.79, 1.57, 45.64], [-4.68, 3.24, 44.4], [-10.64, 6.52, 44.4], [-3.58, 4.9, 43.16], [-9.44, 1.49, 43.06], [-0.73, 3.26, 43.08], [-6.68, 3.45, 43.07], [-0.71, 0.17, 43.06], [-6.64, 6.54, 43.03], [-9.87, 4.77, 43.05], [-3.82, 1.63, 42.94], [-2.69, 6.52, 41.71], [-8.66, 3.24, 41.71], [-1.57, 4.85, 40.48], [-7.44, 1.71, 40.37], [-10.67, 6.49, 40.38], [-4.67, 6.3, 40.35], [-10.62, 3.02, 40.34], [-4.65, 3.21, 40.33], [-7.87, 4.99, 40.35], [-1.81, 1.57, 40.25], [-0.7, 3.24, 39.01], [-6.67, 6.52, 39.01], [-11.52, 4.9, 37.77], [-5.46, 1.49, 37.66], [-8.68, 3.26, 37.68], [-2.71, 3.45, 37.67], [-8.66, 0.17, 37.66], [-2.67, 6.54, 37.64], [-5.89, 4.77, 37.65], [-11.76, 1.63, 37.54], [-10.64, 6.52, 36.31], [-4.68, 3.24, 36.31], [-9.51, 4.85, 35.08], [-3.46, 1.71, 34.97], [-6.69, 6.49, 34.98], [-0.7, 6.3, 34.95], [-6.65, 3.02, 34.94], [-0.68, 3.21, 34.94], [-3.9, 4.99, 34.96], [-9.76, 1.57, 34.85], [-8.65, 3.24, 33.61], [-2.69, 6.52, 33.61], [-7.58, 5.03, 32.47], [-1.5, 1.46, 32.25], [-4.74, 3.27, 32.4], [-10.62, 3.36, 32.22], [-4.62, 0.07, 32.08], [-10.63, 6.52, 32.34], [-1.82, 4.77, 32.31], [-7.57, 1.77, 32.07], [-6.69, 6.51, 30.93], [-0.73, 3.23, 30.9], [-6.12, 4.58, 29.54], [-11.64, 1.56, 29.53], [-2.59, 6.48, 29.7], [-8.72, 6.49, 29.75], [-2.94, 3.17, 29.79], [-8.97, 3.2, 29.61], [-11.78, 5.01, 29.58], [-5.5, 1.36, 28.96], [-4.66, 3.34, 28.48], [-10.51, 6.53, 28.34], [-4.06, 4.95, 27.04], [-9.25, 1.5, 27.01], [-9.47, 4.94, 27.01], [-6.84, 6.25, 27.01]], "relaxed_positions_A": [[-1.24, 3.28, 6.55], [-0.25, 0.0, 6.55], [-4.54, 6.56, 7.78], [-2.91, 3.28, 7.78], [-6.0, 3.28, 7.6], [-1.46, 6.55, 7.6], [-4.85, 2.09, 7.6], [-2.6, 1.18, 7.6], [-4.85, 4.46, 7.6], [-2.6, 5.37, 7.6], [-0.48, 6.56, 8.95], [-1.02, 3.28, 8.95], [-4.08, 6.56, 9.8], [-3.38, 3.28, 9.8], [-1.47, 3.28, 11.0], [-5.98, 6.56, 11.0], [-2.99, 6.56, 11.01], [-4.46, 3.28, 11.01], [-1.92, 5.34, 11.02], [-5.53, 4.49, 11.02], [-1.92, 1.21, 11.02], [-5.54, 2.06, 11.02], [-3.4, 3.28, 12.23], [-4.06, 6.56, 12.23], [-1.08, 3.28, 13.08], [-0.41, 6.56, 13.08], [-4.47, 6.56, 14.29], [-2.98, 3.28, 14.29], [-5.96, 3.28, 14.29], [-1.49, 6.56, 14.29], [-4.89, 2.07, 14.29], [-2.57, 1.21, 14.29], [-4.89, 4.49, 14.29], [-2.57, 5.34, 14.29], [-0.41, 0.0, 15.51], [-1.08, 3.28, 15.51], [-4.06, 6.56, 16.36], [-3.4, 3.28, 16.36], [-1.49, 3.28, 17.57], [-5.96, 6.56, 17.57], [-2.98, 6.56, 17.57], [-4.47, 3.28, 17.57], [-1.9, 5.34, 17.57], [-5.55, 4.49, 17.57], [-1.9, 1.21, 17.57], [-5.55, 2.07, 17.57], [-3.4, 3.28, 18.78], [-4.06, 6.56, 18.78], [-1.08, 3.28, 19.64], [-0.41, 6.56, 19.64], [-4.49, 0.01, 20.91], [-3.0, 3.28, 20.83], [-5.96, 3.28, 20.84], [-1.51, 6.56, 20.83], [-4.88, 2.07, 20.83], [-2.54, 1.23, 20.81], [-4.89, 4.49, 20.86], [-2.54, 5.33, 20.83], [-0.43, 0.02, 22.06], [-1.06, 3.28, 22.08], [-3.88, 0.05, 22.85], [-3.4, 3.22, 22.92], [-1.53, 3.29, 24.08], [-6.01, 6.54, 24.51], [-2.97, 0.02, 24.17], [-4.44, 3.28, 24.2], [-1.81, 5.39, 24.2], [-5.55, 4.48, 24.1], [-1.84, 1.21, 24.28], [-5.57, 2.1, 24.31], [-3.28, 3.41, 25.33], [-4.05, 6.48, 25.35], [-7.2, 3.28, 6.55], [-6.21, 0.0, 6.55], [-10.51, 6.56, 7.78], [-8.87, 3.28, 7.78], [-0.04, 3.28, 7.6], [-7.42, 6.55, 7.6], [-10.82, 2.09, 7.6], [-8.56, 1.18, 7.6], [-10.82, 4.46, 7.6], [-8.56, 5.37, 7.6], [-6.44, 6.56, 8.95], [-6.98, 3.28, 8.95], [-10.04, 6.56, 9.8], [-9.34, 3.28, 9.8], [-7.43, 3.28, 11.0], [-0.02, 6.56, 11.0], [-8.95, 6.56, 11.01], [-10.43, 3.28, 11.01], [-7.88, 5.34, 11.02], [-11.5, 4.49, 11.02], [-7.88, 1.21, 11.02], [-11.5, 2.06, 11.02], [-9.36, 3.28, 12.23], [-10.02, 6.56, 12.23], [-7.04, 3.28, 13.08], [-6.38, 6.56, 13.08], [-10.43, 6.56, 14.29], [-8.94, 3.28, 14.29], [-11.92, 3.28, 14.29], [-7.45, 6.56, 14.29], [-10.85, 2.07, 14.29], [-8.53, 1.21, 14.29], [-10.85, 4.49, 14.29], [-8.53, 5.34, 14.29], [-6.38, 0.0, 15.51], [-7.04, 3.28, 15.51], [-10.02, 6.56, 16.36], [-9.36, 3.28, 16.36], [-7.45, 3.28, 17.57], [-11.92, 6.56, 17.57], [-8.94, 6.56, 17.57], [-10.43, 3.28, 17.57], [-7.87, 5.34, 17.57], [-11.51, 4.49, 17.57], [-7.87, 1.21, 17.57], [-11.51, 2.07, 17.57], [-9.36, 3.28, 18.78], [-10.02, 6.56, 18.78], [-7.04, 3.28, 19.64], [-6.38, 6.56, 19.64], [-10.41, 0.01, 20.82], [-8.95, 3.28, 20.85], [-11.93, 3.28, 20.84], [-7.42, 0.0, 20.9], [-10.86, 2.07, 20.84], [-8.52, 1.21, 20.85], [-10.86, 4.5, 20.86], [-8.52, 5.35, 20.87], [-6.34, 0.03, 22.1], [-7.05, 3.25, 22.06], [-10.05, 0.05, 22.89], [-9.4, 3.26, 22.92], [-7.43, 3.31, 24.06], [-11.9, 0.01, 24.03], [-8.97, 0.0, 24.12], [-10.41, 3.27, 24.2], [-7.94, 5.32, 23.99], [-11.51, 4.48, 24.26], [-7.92, 1.25, 24.18], [-11.53, 2.09, 24.26], [-9.3, 3.26, 25.39], [-10.09, 6.54, 25.32], [-6.66, 6.45, 50.94], [-6.64, 2.89, 50.93], [-3.95, 5.34, 51.03], [-9.38, 0.89, 50.75], [-8.6, 2.91, 49.73], [-2.81, 6.42, 49.59], [-7.58, 4.91, 48.62], [-1.57, 1.43, 48.63], [-4.67, 3.34, 48.41], [-10.52, 3.42, 48.5], [-4.74, 0.31, 48.48], [-10.66, 6.52, 48.25], [-1.97, 4.87, 48.25], [-7.78, 1.62, 48.09], [-6.68, 6.49, 47.0], [-0.68, 3.21, 47.17], [-5.51, 4.84, 45.88], [-11.44, 1.66, 45.79], [-2.71, 6.49, 45.68], [-8.64, 6.23, 45.68], [-2.67, 2.96, 45.74], [-8.65, 3.19, 45.64], [-11.8, 4.94, 45.74], [-5.77, 1.54, 45.62], [-4.67, 3.21, 44.38], [-10.63, 6.49, 44.38], [-3.56, 4.88, 43.14], [-9.42, 1.46, 43.03], [-0.72, 3.23, 43.06], [-6.67, 3.42, 43.04], [-0.69, 0.14, 43.03], [-6.63, 6.51, 43.01], [-9.85, 4.74, 43.02], [-3.8, 1.6, 42.91], [-2.68, 6.49, 41.68], [-8.64, 3.21, 41.68], [-1.55, 4.82, 40.45], [-7.43, 1.68, 40.34], [-10.65, 6.46, 40.35], [-4.66, 6.27, 40.33], [-10.61, 2.99, 40.32], [-4.64, 3.18, 40.31], [-7.86, 4.96, 40.33], [-1.79, 1.54, 40.22], [-0.69, 3.21, 38.98], [-6.65, 6.49, 38.98], [-11.51, 4.88, 37.74], [-5.45, 1.46, 37.64], [-8.66, 3.23, 37.66], [-2.69, 3.42, 37.65], [-8.64, 0.14, 37.64], [-2.65, 6.51, 37.62], [-5.87, 4.74, 37.63], [-11.75, 1.6, 37.52], [-10.63, 6.49, 36.29], [-4.66, 3.21, 36.29], [-9.5, 4.82, 35.06], [-3.45, 1.68, 34.95], [-6.68, 6.46, 34.96], [-0.68, 6.27, 34.93], [-6.63, 2.99, 34.92], [-0.66, 3.18, 34.91], [-3.88, 4.96, 34.94], [-9.74, 1.54, 34.83], [-8.64, 3.21, 33.59], [-2.67, 6.49, 33.59], [-7.58, 4.99, 32.46], [-1.48, 1.44, 32.25], [-4.72, 3.25, 32.34], [-10.61, 3.31, 32.21], [-4.62, 0.04, 32.06], [-10.66, 6.48, 32.29], [-1.79, 4.73, 32.31], [-7.54, 1.73, 32.08], [-6.68, 6.47, 30.9], [-0.71, 3.2, 30.87], [-6.06, 4.56, 29.54], [-11.62, 1.57, 29.48], [-2.6, 6.43, 29.63], [-8.74, 6.46, 29.79], [-2.9, 3.13, 29.75], [-8.92, 3.19, 29.59], [-11.77, 5.03, 29.61], [-5.53, 1.37, 28.88], [-4.63, 3.32, 28.45], [-10.46, 6.53, 28.33], [-3.95, 4.94, 27.08], [-9.17, 1.47, 27.0], [-9.52, 4.9, 27.05], [-6.86, 6.11, 27.0]], "largest_force_eV_per_A": 0.012}, "notes_on_the_results": {"warnings": ["Ca₃SiO's bare levels, and so the dipole, are those of its partly filled plane, and may be far from a real surface's. So may the line-up, where the crystals hardly bond.", "The joined cell has next to no gap in r²SCAN, so the offsets depend on how the states there are filled.", "The joined cell has rearranged, moving an atom of Ca in Ca₃SiO by 3.2 Å, and another search could end elsewhere."]}, "run_times": ["structure search with the learned potential PET-MAD and D3 (234 atoms): 1,154 s on 16 vCPUs (AMD EPYC).", "r²SCAN+rVV10 potentials and edges of a bulk crystal in our DFT code, 2 runs (12 to 20 atoms): 6 to 7 s each on 16 vCPUs (AMD EPYC).", "HSE06 band edges of a bulk crystal in our DFT code (12 atoms): 29 s on 16 vCPUs (Intel Xeon).", "HSE06 band edges of a bulk crystal in our DFT code (20 atoms): 9 s on 60 vCPUs (AMD EPYC).", "r²SCAN+rVV10 relaxation of a slab in our DFT code, 9 runs (90 to 234 atoms): 148 to 4,628 s each on 16 vCPUs (Intel Xeon).", "r²SCAN+rVV10 single point of a slab in our DFT code, 7 runs (90 to 234 atoms): 74 to 673 s each on 16 vCPUs (AMD EPYC, Intel Xeon)."]}